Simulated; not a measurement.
{"formula": "Mo4MnSi3", "space_group": "I4/mcm", "property": "orbital make-up of the electronic states", "method": {"name": "r²SCAN, with Löwdin's projections of the states", "program": "our DFT code", "known_error": "In our tests on 61 crystals, our DFT code and VASP agreed within 0.05 eV on a centre and 1 point on a share nine times in ten, but another choice of orbitals often changes a share by 10 to 60% of itself, and typically moves a centre by 0.1 eV, or by 0.3 for an early metal's d and 0.7 for a metal's p."}, "notes": ["Our DFT code projects the states on free atoms' orbitals, made orthogonal by Löwdin's method, and our own script averages over energy, so counts and shares are approximate.", "A shell's centre is the mean energy of the middle 80% of its filled states, over all its element's atoms, and its marks are the means around their 10% and 90% points. Its count includes its share of the bonds, so a formally empty shell has one too.", "Energies are from the Fermi level, and states are counted down to −12 eV, or −17 for Mo 4d and Si 3p. A shell may have gaps between its marks, so its centre is a mean and needn't be a level. Weight in a distant band can pull a mark far out, and the centre too.", "Densities of states are of both spins, and are converged to about 5%, except beside narrow peaks and in dips. Those at the Fermi level are averaged over about 0.1 eV, so beside a steep edge they take in its tail.", "The rest of the states lies in shells that aren't named, such as most elements' outer s, or in no orbital, as between the atoms. Most metals' empty p shells aren't projected on, so their neighbours' counts and shares take in part of that weight.", "The remaining notes are on the crystal's structure and ground state.", "r²SCAN can give a metal moments that are too large, or that the real one lacks, and can choose the wrong order."], "values": {"filled_shells": {"Mo 4d": {"electrons_per_atom": 5.4, "centre_eV": -2.99, "lower_mark_eV": -6.3, "upper_mark_eV": -0.7}, "Mn 3d": {"electrons_per_atom": 5.8, "centre_eV": -2.46, "lower_mark_eV": -4.6, "upper_mark_eV": -0.7}, "Si 3p": {"electrons_per_atom": 2.8, "centre_eV": -4.43, "lower_mark_eV": -7.1, "upper_mark_eV": -2.0}}, "states_at_the_fermi_level_per_eV_per_atom": 0.42, "mean_states_per_eV_per_atom_in_ranges_from_the_fermi_level": {"−1.5 to 0 eV": 0.63, "−0.3 to 0 eV": 0.53, "0 to 0.3 eV": 0.49, "0 to 1.5 eV": 0.7}, "shares_at_the_fermi_level_percent": {"Mo 4d": 69, "Mn 3d": 19, "Si 3p": 6, "the rest": 7}, "states_at_the_fermi_level_per_eV_per_atom_of_its_element": {"Mo 4d": 0.58, "Mn 3d": 0.64, "Si 3p": 0.066}}, "structure": {"cell": {"a": 9.564, "c": 4.829}, "sites": [["Mo", "16k", 0.0795, 0.2253, 0], ["Mn", "4b", 0, 0.5, 0.25], ["Si", "4a", 0, 0, 0.25], ["Si", "8h", 0.1596, 0.6596, 0]], "relaxed_in": "r²SCAN", "starting_structure": "a guess, made by putting other elements into another crystal's structure, and relaxing or resizing it with learned potentials"}, "ground_state": {"method": "r²SCAN", "program": "our DFT code", "energy_above_hull_meV_per_atom": 0, "magnetic_order": "antiferromagnetic"}, "notes_on_the_results": {"notes": ["Within 1.5 eV of the Fermi level the density of states, per eV and atom and averaged over about 0.1 eV, is highest (0.83) at −1.20 eV. Within 1.5 eV of the Fermi level it is lowest (0.42) at +0.05 eV."]}, "run_times": {"this_property": ["Our DFT code, r²SCAN single point with density of states (32 atoms, 192 k-points, 1,125-point k-mesh for the density of states, spin-polarised): 11 min on 16 vCPUs (AMD EPYC)."]}}